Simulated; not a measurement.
{"material": "P3₁12 V₆C₅(0001) on R-3 MnTiO₃(0001)", "family": "metals on semiconductors and insulators", "design": {"substrate": "MnTiO3", "film": "V6C5", "fit": 1}, "method": "One abrupt interface between two stoichiometric slabs in vacuum, at 0 K, with the film strained to the substrate. Indices are on the axes of each space group's standard setting. Each crystal was relaxed beforehand in r²SCAN+rVV10 in VASP. The learned potential PET-MAD ranked its faces and endings, and with D3 chose the arrangement, and but for magnetic metals and some other magnets set the film's thinning and inner displacements and each slab's far face, which DFT holds as they are. r²SCAN+rVV10 in our DFT code (PAW, 480 eV, dipole correction) relaxed up to 6 Å on each side of the interface, and the same atoms of each slab alone, for up to three pairs of endings. The values are those of the pair with the highest work of separation less the cost of its two cuts, which is the potential's less what the bare slabs gain in DFT. Band edges are those of the unstrained bulk crystals in HSE06, plus any spin–orbit shift from r²SCAN in VASP, lined up by the atoms' potentials in each slab's middle, and followed to the interface along any field there.", "check_against_measurements": {"summary": "The barriers were compared with published measurements on 249 pairs, whatever face was measured and with a pair's two barriers related by its measured gap, and were 0.45 eV off for electrons and 0.53 for holes (root mean square), with the largest misses on wide gaps. Their differences between two substrates under one metal beat predicting none, though for electrons only narrowly without the gaps of over 5 eV, but those between two metals on one substrate didn't: they were 0.44 eV off against 0.38, though 70% of those measured at 0.2 eV or more had the right sign. The works were compared with those of 62 pairs, mostly from liquid drops on ceramics or glass and then raised by 28% (the median by which the solid metals' calculated surface energies exceed their liquids' measured surface tensions), and were 0.76 J/m² too high on average, most of all on nitrides, SiC and diamond, and their differences were worse than predicting none (1.04 against 0.54 J/m²). The dipole is unchecked. Where two metals' barriers were calculated to differ by 0.65 eV or more, the measured difference was typically a third of that, so a ranking of metals is the calculation's, and may not hold in real contacts. The 25 electron barriers that were calculated at 0.6 eV or less, with 1.5 eV or more for holes, were 0.5 eV too low on average. About a fifth of the library was added after this comparison: most of its magnets, ordered alloys and semimetals, every crystal of over 24 atoms, and those with Pr, Nd or a noble gas. Eleven electron barriers with those metals, seven of them Cr's, were then 0.77 eV off, or 0.43 without Cr on BN, which was 2.2 eV too low. Three more were stopped unfinished.", "properties": {"electron barrier": {"bar": "missed, with an error in a change of substrate of 0.63 eV, against a bar of 0.40 and 1.31 for predicting no change", "least_change_taken_as_resolved": "0.65 eV"}, "hole barrier": {"bar": "missed, with an error in a change of substrate of 0.80 eV, against a bar of 0.40 and 1.71 for predicting no change", "least_change_taken_as_resolved": "0.8 eV"}}, "failed": {"a barrier's change between two metals on one substrate": "an error of 0.44 eV, against a bar of 0.40 and 0.38 for predicting no change", "work of separation": "an error in a change of 1.04 J/m², against a bar of 0.45 and 0.54 for predicting no change"}}, "known_limit": "Against measurements of liquid metals on crystals with a gap, this method's works of separation did worse than predicting no change. They are those of ideal, clean faces, and can be many times the measured ones, above all on diamond, SiC and nitrides. Our DFT code often warns that a k-mesh, which is shifted off Γ, lacks the crystal's symmetry. For 107 bulk crystals with that warning, the HSE06 gaps were within 0.1 eV of VASP's. Its effect on the slabs is untested.", "warnings": ["HSE06 can miss a magnet's gap by over 1 eV. It makes those of iron(III)'s and chromium(III)'s oxides too wide, and those of manganese(II)'s compounds too narrow.", "Only those faces of V₆C₅ that have small cells were tried, so it may have one of lower energy.", "Nothing tests how far the two crystals would react in time, or whether this interface could be grown. Other faces, endings or oxygen contents can give very different values."], "caution": "Some of these results are doubtful; see the notes after them.", "substrate": {"formula": "MnTiO3", "space_group": "R-3", "lattice_lengths_A": [5.113, 5.113, 14.144], "face": "(0001)", "cells_in_the_ending": 1, "outer_planes_before_relaxing": "Mn, O₃ at 0.9 Å, Ti at 1.7 Å, Ti at 2.3 Å", "on_the_relaxed_bare_face": "each element's outermost atom lies at a depth of 0.0 Å for Mn, 0.4 Å for O and 1.2 Å for Ti", "space_group_note": "The group is that without the spins. The cell was relaxed in a magnetic order of lower symmetry.", "hse06_gap_eV": 3.36, "r2scan_rvv10_gap_without_spin_orbit_coupling_eV": 1.86, "spin_orbit_coupling_included": false, "bare_ionisation_energy_eV": 5.3, "bare_electron_affinity_eV": 1.94}, "film": {"formula": "V6C5", "space_group": "P3_112", "lattice_lengths_A": [5.075, 5.075, 14.283], "face": "(0001)", "cells_in_the_ending": 1, "outer_planes_before_relaxing": "C, V₃ at 1.2 Å, C₃ at 2.4 Å (the cut goes through a plane of C₂, and leaves it partly filled, with C)", "on_the_relaxed_bare_face": "each element's outermost atom lies at a depth of 0.0 Å for C and 1.1 Å for V", "note": "The lattice lengths are the unstrained crystal's, and the bare levels the strained film's.", "bare_work_function_eV": 5.47}, "fit": "1 cell of V₆C₅(0001) on 1 of MnTiO₃(0001), with [2-1-10] along [1-210], in 22.6 Å² and 73 atoms; the film is strained by +0.8% and +0.8% in the plane and −0.3% along its normal", "values": {"electron_barrier_eV": 2.32, "hole_barrier_eV": 1.03, "work_of_separation_J_per_m2": 1.24, "shortest_distance_across_A": 1.96, "interface_dipole_eV": 1.21}, "standard_errors": {}, "definitions": {"electron_barrier_eV": "The substrate's conduction edge less the Fermi level.", "hole_barrier_eV": "The Fermi level less the substrate's valence edge.", "work_of_separation_J_per_m2": "The energy to part the interface into two relaxed slabs, with the film still strained.", "shortest_distance_across_A": "The shortest distance between an atom of the substrate and one of the film.", "interface_dipole_eV": "How far joining raises the film's levels against the substrate's, from where a common vacuum level puts them."}, "search": ["the learned potential PET-MAD, with D3's dispersion, relaxed 32 placings, and has a work of separation of 1.06 J/m² for this one", "MnTiO₃ ends, before relaxing and in one cell of its face, in Mn, O₃ at 0.9 Å, Ti at 1.7 Å, Ti at 2.3 Å", "V₆C₅ ends, before relaxing and in one cell of its face, in C, V₃ at 1.2 Å, C₃ at 2.4 Å (the cut goes through a plane of C₂, and leaves it partly filled, with C)", "V₆C₅ is chiral, and the search may have laid it in either hand", "the potential has no spin, and was given Mg in place of Mn"], "other_endings": [], "bonding": "shortest distance across 1.96 Å (C–Mn, the film's atom first); contacts within 1.17 times their covalent radii and 0.7 Å of both atoms' shortest: C–Mn 4.4 per nm² at 1.96 Å", "magnetism": ["bulk MnTiO₃ is antiferromagnetic, with 4.4 µB on Mn, which came lowest from 8 collinear starts in VASP's r²SCAN before it was relaxed, though another nearly ties with it; longer and non-collinear orders weren't tried, and the real crystal's may differ", "in our DFT code's spheres, which differ from VASP's, its magnetic atoms nearest the interface have 3.6 µB on Mn, against 3.8 µB on Mn at the bare face; inside the slab they have 4.0 µB on Mn", "MnTiO₃'s cells are counted as magnetic ones, and its slab's moments needn't cancel", "with spins started as in the bulk, the joined cell has 0.4 µB, and its parts 0.0"], "moments_of_the_structures_atoms_bohr_magnetons": [3.74, 0.04, 0.04, 0.04, 0.05, 0.01, 0.01, 0.01, 0.01, -3.94, 4.02, 0.0, 0.0, 0.0, -0.03, 0.01, -0.0, -0.0, -0.0, -4.03, 4.03, 0.0, 0.0, 0.0, -0.01, 0.01, -0.0, -0.0, -0.0, -3.99, 3.95, -0.0, -0.0, -0.0, -0.02, -0.05, -0.04, -0.04, -0.04, -3.58, -0.02, 0.2, 0.21, 0.12, -0.02, -0.02, -0.02, 0.05, 0.05, 0.08, -0.0, -0.0, 0.0, 0.0, 0.0, 0.0, 0.0, -0.0, 0.01, -0.02, -0.02, 0.0, 0.0, 0.01, -0.07, -0.01, 0.03, 0.03, 0.03, -0.22, -0.29, -0.31, 0.14], "structure": {"cell_A": [[5.113, 0.0, 0.0], [-2.556, 4.428, 0.0], [0.0, 0.0, 46.08]], "symbols": "Mn O O O Ti Ti O O O Mn Mn O O O Ti Ti O O O Mn Mn O O O Ti Ti O O O Mn Mn O O O Ti Ti O O O Mn C V V V C C C V V V C C V V V C C C V V V C C V V V C C C V V V C", "substrate_atoms": 40, "positions_from_the_learned_potential_A": [[2.55, 4.43, 6.61], [1.65, 2.77, 6.89], [4.13, 1.61, 6.89], [1.88, 0.04, 6.89], [-0.0, 2.95, 7.69], [2.55, 1.48, 8.21], [0.86, 1.61, 9.06], [-1.59, 2.87, 9.06], [0.73, 4.37, 9.06], [-0.0, 0.0, 9.99], [-0.0, 2.95, 10.56], [4.24, 1.29, 11.46], [1.56, 0.11, 11.46], [1.88, 3.02, 11.46], [2.56, 1.48, 12.29], [2.56, 4.43, 12.84], [3.43, 0.18, 13.67], [1.0, 1.36, 13.67], [3.24, 2.88, 13.67], [0.0, 2.95, 14.57], [2.56, 1.48, 15.27], [-0.88, 4.24, 16.17], [1.56, 3.07, 16.17], [-0.68, 1.55, 16.17], [2.56, 4.43, 17.01], [0.0, 2.95, 17.56], [-1.68, 3.14, 18.39], [1.0, 4.31, 18.39], [0.68, 1.41, 18.39], [2.56, 1.48, 19.3], [0.0, 0.0, 19.9], [1.68, 2.8, 20.77], [4.13, 1.57, 20.77], [1.85, 0.06, 20.77], [-0.0, 2.95, 21.65], [2.56, 1.48, 22.14], [0.9, 1.64, 22.94], [-1.58, 2.82, 22.95], [0.68, 4.38, 22.95], [2.56, 4.43, 23.44], [2.58, 1.46, 39.47], [1.77, 0.12, 38.37], [1.77, 2.81, 38.37], [4.12, 1.46, 38.27], [0.83, 1.47, 37.28], [0.84, 4.41, 37.27], [3.4, 2.94, 37.27], [0.04, 3.04, 36.13], [2.6, 4.32, 36.13], [2.4, 1.47, 36.04], [-0.89, 4.42, 34.89], [1.67, 2.94, 34.89], [0.74, 4.29, 33.69], [3.31, 3.08, 33.68], [0.96, 1.47, 33.6], [-0.02, 2.91, 32.52], [2.53, 1.46, 32.51], [5.09, 0.01, 32.52], [4.11, 1.46, 31.44], [1.77, 3.07, 31.35], [-0.79, 4.27, 31.34], [0.84, 4.42, 30.14], [3.41, 2.92, 30.14], [2.67, 1.47, 28.91], [2.48, 4.31, 28.99], [-0.07, 3.04, 28.9], [4.26, 1.47, 27.77], [-0.86, 4.42, 27.76], [1.7, 2.95, 27.75], [0.79, 1.37, 26.76], [3.33, 3.08, 26.65], [3.55, 0.01, 26.65], [0.02, 0.03, 25.59]], "relaxed_positions_A": [[2.55, 4.43, 6.61], [1.65, 2.77, 6.89], [4.13, 1.61, 6.89], [1.88, 0.04, 6.89], [-0.0, 2.95, 7.69], [2.55, 1.48, 8.21], [0.86, 1.61, 9.06], [-1.59, 2.87, 9.06], [0.73, 4.37, 9.06], [-0.0, 0.0, 9.99], [-0.0, 2.95, 10.56], [4.24, 1.29, 11.46], [1.56, 0.11, 11.46], [1.88, 3.02, 11.46], [2.56, 1.48, 12.29], [2.56, 4.43, 12.84], [3.43, 0.18, 13.67], [1.0, 1.36, 13.67], [3.24, 2.88, 13.67], [0.0, 2.95, 14.57], [2.56, 1.48, 15.27], [-0.88, 4.24, 16.17], [1.56, 3.07, 16.17], [-0.68, 1.55, 16.17], [2.56, 4.43, 17.01], [0.0, 2.95, 17.56], [-1.68, 3.14, 18.39], [1.0, 4.31, 18.39], [0.68, 1.41, 18.39], [2.56, 1.48, 19.28], [0.0, 0.0, 19.98], [1.67, 2.78, 20.83], [4.13, 1.6, 20.83], [1.87, 0.06, 20.83], [-0.0, 2.95, 21.76], [2.56, 1.48, 22.19], [0.89, 1.62, 22.99], [-1.6, 2.85, 23.0], [0.71, 4.39, 23.0], [2.56, 4.43, 23.66], [2.59, 1.47, 39.53], [1.78, 0.12, 38.44], [1.77, 2.82, 38.44], [4.13, 1.47, 38.33], [0.83, 1.47, 37.35], [0.84, 4.42, 37.34], [3.4, 2.95, 37.34], [0.04, 3.04, 36.2], [2.6, 4.32, 36.19], [2.4, 1.47, 36.11], [-0.89, 4.42, 34.96], [1.67, 2.95, 34.96], [0.74, 4.29, 33.76], [3.32, 3.08, 33.75], [0.96, 1.47, 33.66], [-0.01, 2.92, 32.58], [2.54, 1.47, 32.58], [5.09, 0.01, 32.58], [4.11, 1.47, 31.5], [1.77, 3.07, 31.42], [-0.79, 4.27, 31.4], [0.85, 4.41, 30.21], [3.4, 2.93, 30.21], [2.68, 1.46, 28.99], [2.48, 4.3, 29.02], [-0.07, 3.05, 28.96], [4.27, 1.46, 27.83], [-0.87, 4.42, 27.82], [1.7, 2.95, 27.81], [0.81, 1.38, 26.81], [3.35, 3.04, 26.71], [3.51, 0.02, 26.71], [-0.01, -0.01, 25.62]], "largest_force_eV_per_A": 0.045}, "notes_on_the_results": {"warnings": ["The slab of MnTiO₃ carries a field, by which its levels are put 0.29 eV higher at the interface than in its middle. The values are less sure for that."]}, "run_times": ["structure search with the learned potential PET-MAD and D3 (73 atoms): 185 s on 16 vCPUs (AMD EPYC).", "r²SCAN+rVV10 potentials and edges of a bulk crystal in our DFT code (10 atoms): 14 s on 16 vCPUs (AMD EPYC).", "HSE06 band edges of a bulk crystal in our DFT code (10 atoms): 20 s on 16 vCPUs (AMD EPYC).", "r²SCAN+rVV10 relaxation of a slab in our DFT code, 3 runs (33 to 73 atoms): 62 to 1,183 s each on 16 vCPUs (Intel Xeon).", "r²SCAN+rVV10 single point of a slab in our DFT code (73 atoms): 396 s on 60 vCPUs (AMD EPYC).", "r²SCAN+rVV10 single point of a slab in our DFT code, 2 runs (33 to 40 atoms): 64 to 84 s each on 16 vCPUs (Intel Xeon)."]}